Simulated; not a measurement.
{"film": "amorphous InGaZnO₄ (cooled at 270 K/ps)", "defect": "an added N₂ molecule", "series": "N₂ molecules in amorphous InGaZnO₄ (cooled at 270 K/ps), from site to site", "method": "Plane-wave PAW DFT in our DFT code, at the one k-point (¼, ¼, ¼) and at the film's own fixed lattice. r²SCAN found the structures, with the middle of a smooth cutoff at 330 eV in the searches and then at 540 eV. HSE06, DD-PBE0 and HISS are single points at those structures, at 510 eV. DD-PBE0 has 1/ε∞ = 0.279 of exact exchange, by the film's calculated ε∞, and HISS is a double range-separated hybrid. An even number of electrons was relaxed without spin, and then tested for a lower magnetic state in r²SCAN, but not in the hybrids. \"HSE06, relaxed\" is no single point, but has each structure converged again in HSE06. At each charge DFT relaxed starting structures about the site. Where a first round of those gave a form of the wanted sort, with an even number of electrons, a learned potential proposed more. The lowest form of that sort was taken, which needn't be the lowest in the cell. Where hops were searched, it then settled, step by step, into any lower minimum that it reaches with its charge kept, either over less than 0.2 eV or, if that minimum is no hop away, by a way no higher than its lowest hop. The film wasn't annealed about it. Only whole, neutral N₂ was searched. The first starts lay within about 3.5 Å of the chosen O, and were followed wherever they relaxed to. No dispersion correction was added, which would lower a molecule's energy in the film. Its turning and rattling are treated as harmonic vibrations, which is crude in a wide void. A hop moves the defect by over 1.5 Å, or changes which anions are bonded to each other. It keeps its charge all the way, and in r²SCAN has a barrier back of at least 0.15 eV. Ways on which the charge leaves for a band weren't aimed at, and don't count. A hop may only cross the void that it's in, and leaving that can take several times as much, so the lowest doesn't show how mobile it is. It starts beside its cell's widest void, so the barriers to leaving that are probably higher than those between narrower places. A hop's barrier is r²SCAN's highest saddle over the start, with no zero-point energy or correction for images. Where it has several, those within 0.1 eV of that one were tested too, and some lower ones, as where its prefactor is large. Its rate adds the waiting time over any of them that lengthens the wait by a quarter or more in some method. An untested one may still be the slowest. A rate is along that one way, and counts no time in any minimum but the start. A hop's end may fall further. A single hop may be undone, so these aren't the activation energies of diffusion. Climbing-image nudged elastic bands (NEBs) ran towards the likeliest neighbouring minima. A saddle was sought at each hump, and any that converged was relaxed down both sides, until saddles, or NEBs with no hump, joined the two ends, or a few rounds had run. The lowest hops found are given, with each sort of end in turn. Rates are from harmonic transition-state theory with quantum modes and no thermal expansion, times Skodje and Truhlar's tunnelling factor for a parabolic barrier. A prefactor is one saddle's rate divided by exp(−barrier/kT), so it includes the zero-point energy, which the barrier leaves out. Every method's rate has r²SCAN's prefactor, in which any other mode within 15 cm⁻¹ of zero counts as 15. The modes are the whole cell's, at the lower cutoff. Structures and charges are r²SCAN's. A way that was still unjoined after a few rounds of NEBs was dropped, unless those put it under every joined hop, in which case more were run. In, Ga and Zn count as bonded to O, F or N within 2.65, 2.35 and 2.5 Å, and to Cl within 0.35 more. Two anions are bonded within 2.1 Å, or 2.3 with Cl. A metal's count of O leaves out an added O₂. Its bond to O is broken or made if it passes that length by 0.15 Å on both sides.", "film's_making": "The film is modelled by 8 cubic, periodic and stoichiometric cells of 168 atoms, with no surface and no hydrogen of their own. A learned potential cooled each from a melt, at 270 K/ps from 1,900 to 700 K, at no pressure. r²SCAN relaxed the cells to zero pressure, though a cube keeps a shear stress of about 1 GPa, and aged them: it put a vacancy (neutral, and +2) or a proton at each O, or a hydride beside each metal atom, relaxed, undid that and relaxed again, and kept any form that was over 0.04 eV lower with no O–O or metal–metal bond. A wider search can still find lower ones. A sputtered or ALD film isn't made so, and its structure may differ.", "known_errors": "At 14 sites of seven such defects in two compositions, r²SCAN's search was repeated with about twice the starts and paths. Two, of F and Cl in an O's place, found lower starts and hadn't ended. Of the others' 14 lowest barriers, eight stayed within 0.05 eV, and six fell, by 3 to 23%, so a lower hop is often missed. Converged again in cells four times as large, in r²SCAN at the lower cutoff, 13 barriers moved by 0.06 eV (root mean square; 4% of their mean), and one of them by about 20%. Another, which moves 26 atoms, didn't converge there. At the same structures, 94 r²SCAN barriers, none of them O₂'s, differed in VASP by 0.05 eV (root mean square; 4% of their mean), and the oxide ion's by 9%. Against the RPA at the same structures, 131 barriers of F, Cl, N₂ and the oxide ion differed by 8% in r²SCAN, 4% in HSE06, 5% in DD-PBE0 and 14% in HISS (root mean squares, over their mean of 1.3 eV). These defects' prefactors weren't tested, and nor was the harmonic approximation.", "lab_check": "We know of no measured barrier or rate that is surely this defect's, so these values are unchecked.", "cell": {"atoms": "In24 Ga24 Zn24 O96", "side_Å": 12.91, "film's_density_g/cm³": 5.75}, "site": "cell 5, site 120, an O that was chosen beside its cell's widest void", "charges": [{"charge": "0", "start": {"it_is": "an N₂ molecule", "bonds": ["N–N at 1.095 Å"], "its_anions": [{"atom": "N", "its_metals_(and_how_many_O_each_has)": "none", "Bader_charge_e": 0.02}, {"atom": "N", "its_metals_(and_how_many_O_each_has)": "In at 2.52 Å (5 O)", "Bader_charge_e": -0.12}]}, "search": "24 relaxations at neighbouring places, 29 NEBs and 21 saddles, some of which may be the same", "hops": [{"hop": "N₂ moves to another place", "its_move_Å": 4.85, "saddles_on_the_way": 6, "film's_change": {"furthest_move": "N by 4.96 Å", "move_over_0.5_Å": "2 N, 18 O, 3 In, 4 Zn and 3 Ga", "bonds_broken": "4 In–O and 6 Zn–O", "bonds_made": "3 In–O, 7 Ga–O and 5 Zn–O"}, "saddle": {"its_unstable_mode_moves_most": "O", "bonds": ["N–N at 1.100 Å"], "its_anions": [{"atom": "N", "its_metals_(and_how_many_O_each_has)": "none", "Bader_charge_e": -0.01}, {"atom": "N", "its_metals_(and_how_many_O_each_has)": "Zn at 2.43 Å (4 O)", "Bader_charge_e": -0.1}], "moving_O's_metals": "Ga at 1.89 Å (5 O), Ga at 1.95 Å (5 O), Zn at 2.19 Å (4 O), Ga at 2.34 Å (5 O)", "atoms_within_3.5_Å_of_the_moving_O_xyz": "O 0.00 0.00 0.00; Ga -1.18 0.66 1.32; Ga 0.98 -0.45 -1.63; Zn 0.92 1.98 -0.20; Ga -1.76 -1.31 -0.81; O -0.69 -1.09 -2.32; O -2.59 -0.29 0.54; O -0.82 2.46 0.66; O 1.22 1.34 -2.02; O 2.12 -1.59 -0.69; O -0.31 0.27 2.92; O 0.33 -2.22 1.96; Ga 1.57 -2.72 0.67", "imaginary_wavenumber_cm⁻¹": 138}, "end": {"it_is": "an N₂ molecule", "bonds": ["N–N at 1.101 Å"], "its_anions": [{"atom": "N", "its_metals_(and_how_many_O_each_has)": "Zn at 2.24 Å (3 O)", "Bader_charge_e": -0.09}, {"atom": "N", "its_metals_(and_how_many_O_each_has)": "Zn at 2.40 Å (3 O)", "Bader_charge_e": -0.04}]}, "end_over_the_start_eV": {"r²SCAN": 1.69, "HSE06": 1.86, "DD-PBE0": 1.91, "HISS": 2.24}, "barrier_eV": {"r²SCAN": 1.97, "HSE06": 2.07, "DD-PBE0": 2.1, "HISS": 2.35, "HSE06, relaxed": 2.06}, "barrier's_range_across_methods": {"eV": 0.38, "percent_of_their_mean": 18}, "repeats": [{"method": "Exact exchange with RPA correlation in our DFT code, on r²SCAN's orbitals, with a screening cutoff of 200 eV and at the same k-point and structures. The program warns of so coarse a mesh, but in one InGaZnO₄ cell a 2×2×2 one moved a level and two barriers of vacancies or H by under 0.01 eV (about 1% of a barrier).", "barrier_eV": 1.95}], "zero-point_change_eV": -0.04, "rates": {"100 °C": {"prefactor_THz": 12.0, "log10_of_the_rate_per_second": {"r²SCAN": -13.6, "HSE06": -14.8, "DD-PBE0": -15.3, "HISS": -18.7, "HSE06, relaxed": -14.8}, "range_in_decades": 5.1}, "250 °C": {"prefactor_THz": 8.7, "log10_of_the_rate_per_second": {"r²SCAN": -6.1, "HSE06": -7.0, "DD-PBE0": -7.3, "HISS": -9.7, "HSE06, relaxed": -6.9}, "range_in_decades": 3.6}, "400 °C": {"prefactor_THz": 7.6, "log10_of_the_rate_per_second": {"r²SCAN": -1.9, "HSE06": -2.6, "DD-PBE0": -2.8, "HISS": -4.7, "HSE06, relaxed": -2.6}, "range_in_decades": 2.8}}, "notes": ["At the end, relaxing in HSE06 led to another structure, with a move of 1.5 Å, so that has no value.", "Much of the cell rearranges on the way, so its barrier and prefactor may depend strongly on the cell's size."]}], "barriers_of_the_other_hops_that_were_found,_in_r²SCAN_at_the_lower_cutoff_eV": [2.86, 2.9, 3.17], "notes": ["While its hops were searched, it settled 0.10 eV under the first search's lowest form, in r²SCAN, and they start from there."]}], "note_on_the_runs": "A run of rough relaxations has up to four, with the time of all and the steps of the longest.", "run_times": ["rough r²SCAN relaxations of a search, in our DFT code, 6 runs (170 atoms): 597 to 2,238 s each on 4 vCPUs (AMD EPYC, Intel Xeon).", "rough r²SCAN bands, with their saddles and descents, in our DFT code, 29 runs (170 atoms): 197 to 4,277 s each on 4 vCPUs (AMD EPYC, Intel Xeon).", "r²SCAN saddle search and single point, in our DFT code (170 atoms): 597 s on 8 vCPUs (Intel Xeon).", "single points in HSE06, DD-PBE0, HISS, with the search for lower states, in our DFT code, 2 runs (170 atoms): 46 to 51 s each on one H100.", "HSE06 saddle search and single point, in our DFT code (170 atoms): 59 s on one H100.", "r²SCAN relaxation and single point, in our DFT code (170 atoms): 574 s on 8 vCPUs (Intel Xeon).", "HSE06 relaxation and single point, in our DFT code (170 atoms): 34 s on one H100.", "the whole cell's rough r²SCAN force constants, by finite differences, in our DFT code, 2 runs (170 atoms): 218 to 222 s each on one H100.", "single point with r²SCAN, then the RPA, in our DFT code, 2 runs (170 atoms): 96 to 98 s each on one H100."]}